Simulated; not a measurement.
{"property": "local vibrational modes of a defect", "host": "4H-SiC", "formula": "SiC", "defect": "Si on a site of C paired with an interstitial H", "symbol": "Si_C–H_i", "charge": "+1", "space_group_of_the_host": "P6_3mc", "series": ["Local modes of an interstitial H paired with another defect, in 4H-SiC", "Local modes of Si_C–H_i in 4H-SiC, by charge", "Local modes of Si_C–H_i(+1) across hosts"], "method": "Every value is calculated by DFT, and not measured, in the plane-wave PAW program VASP 6.6.1, and is in the meta-GGA r²SCAN unless it's under another method's name. The cell has 96 sites, on the lattice of r²SCAN in our DFT code, with one mean-value k-point, a cutoff of 500 eV and the PAW files C_GW_new, H_GW and Si. Its charge has a uniform background, and its forces no correction for that. Each run began with a rough one in PBEsol, from neutral atoms, whose mismatch in charge can set off a BRMIX warning there. The form and spin that it starts from were the lowest at this charge in HSE06, in a search of many sites, shapes and spins in our DFT code, on an earlier build, in which this charge is stable for some Fermi levels. That leaves out states whose carrier spreads into the host's bands. Such a search misses a lower form in about 4% of cases. r²SCAN relaxed that start, and moved the light atom (H#1) by ±0.02 Å along three axes. The other force constants began as the perfect supercell's in r²SCAN, with guessed springs for new bonds. Those that a local mode needs were then calculated, by further moves along it, until at least 95% of it lay along calculated moves. That analysis is by our own code. To compare methods, the screened hybrid HSE06 and the GGAs PBEsol and RPBE were each set to relax the defect in that cell, and to move it there along the highest of those modes, up to three (only the highest of a degenerate set), allowing for a small change in their shape. All keep that one lattice. Each method's own would change its values. There is no dispersion term, spin–orbit coupling, temperature or zero-point expansion of the lattice.", "lab_check": "For modes of H, r²SCAN passed a check against 43 measured lines, mostly stretches, in Si, Ge, III–V and II–VI compounds and oxides. Taking the anharmonic fundamental where one is given, it was 3.3% off on average and 12% at worst, and its changes between defects in one host were 15% off, with the right sign in all 61 that were over 3%. Ten of those stretches have only a harmonic value, which was 5% too high on average. With the same anharmonic shifts, HSE06 was about 4% off (mostly too high), PBEsol 6% (mostly too low) and RPBE 3%. Over both H and heavier atoms, 45 isotope shifts were 4.6% off. Most of the measured lines were read in abstracts, reviews and tables, and no mode in a gap of the host's bands was among them.", "known_error": "In 95 defects in oxides, nitrides and other crystals with wide gaps, a cell of about twice this size changed local modes by 0.5% on average and 2.6% at most, but for one that relaxed otherwise. A 2×2×2 k-mesh changed those of about 120 defects by 0.2% on average and 3% at most. Harder PAW files at 950 eV changed 115 defects' modes by 0.5% on average and 7% at most. Moving every atom changed three defects' by at most 0.2%. A mode near a band's edge can count as local in one cell and not in another, and one can be missed if it's weakly localised, above all in a gap, or if it lies mostly on a displaced neighbour. Under 1,000 cm⁻¹ HSE06's values, which come from its forces, are now and then rough. ", "definitions": "A local mode here lies outside the perfect crystal's phonon bands (over 1% above their top, or in a gap and 2.5% clear of them), and has at least 30% of its kinetic energy on the light atoms and their neighbours. The defect's other atoms may have modes of their own, which are given apart, and only where they were calculated and lie over 2% above the bands. The point group is that of the atoms within about 3 Å of the defect, to 0.05 Å. Modes that it makes degenerate are given as one, at their mean, since the cell's shape and its k-points can split them, and can lower the point group too. Wavenumbers are harmonic unless they're called anharmonic, and are for each element's commonest isotope. Whether a mode shows in infrared absorption or Raman scattering isn't calculated. A light atom's force constants and own wavenumbers are with every other atom held, along its three principal axes, and aren't lines of a spectrum. Its quartiles are those of the wavenumbers among which its kinetic energy along that axis is shared once all atoms move. Inside the host's bands these are rough, since they rest mostly on the perfect crystal's force constants, and are no sharp lines. A small v is a vacancy.", "structure_in_r²SCAN": {"shape": "One Si lies on a 4-fold site of C, with 1 H at 1.48 Å and 4 Si at 2.16 to 2.25 Å. One H lies between the sites, with 2 Si at 1.48 to 1.77 Å. Those two atoms are 1.48 Å apart.", "point_group": "Cs", "atoms_Å": {"H#1": "0.000 0.000 0.000", "Si#2": "-1.024 -0.624 -0.866", "Si#3": "-0.982 1.477 -0.065", "Si#4": "0.806 -1.624 -0.068", "Si#5": "-0.929 -0.556 -3.022", "Si#6": "-2.744 -1.602 -0.004"}, "largest_force_left_eV/Å": 0.004}, "electrons_in_r²SCAN": {"net_spin_μB": 0, "least_gap_within_one_spin_at_the_k_point_eV": 2.37, "energies_of_other_net_spins_above_it_unrelaxed_eV": {"2 μB": 2.16}}, "top_of_the_host's_phonon_bands_in_r²SCAN": "956 cm⁻¹, from the force constants of a perfect cell of 160 sites. Those lack the long-range field of the longest longitudinal optical waves, which may lie higher, or in a gap. Without that field a gap among the optical bands can also close, and a mode in it then isn't listed.", "local_modes": [{"r²SCAN_wavenumber_cm⁻¹": 2184, "degeneracy": 1, "lies": "128% above the host's phonon bands", "motion": "It mainly stretches Si#2–H#1.", "shares_of_its_kinetic_energy": {"H#1": 0.97, "Si#2": 0.03}, "moves_for_a_longest_of_1": {"H#1": "0.70 0.43 0.57"}, "changes_of_bonds_with_those_moves": {"H#1–Si#2": 1.03, "H#1–Si#4": 0.1}, "direction_of_H#1's_move": "55° from the c axis", "isotopes_in_r²SCAN": [{"change": "D in place of H at H#1", "wavenumber_cm⁻¹": 1572, "shift_cm⁻¹": -612.2, "ratio_of_H's_to_D's": 1.389}, {"change": "³⁰Si in place of ²⁸Si at Si#2", "wavenumber_cm⁻¹": 2182, "shift_cm⁻¹": -2.3}], "by_method_cm⁻¹": {"r²SCAN": 2184, "HSE06": 2196, "PBEsol": 2036, "RPBE": 2080}, "methods'_range_as_%_of_their_mean": 7.5}, {"r²SCAN_wavenumber_cm⁻¹": 1045, "degeneracy": 1, "lies": "9% above the host's phonon bands", "shares_of_its_kinetic_energy": {"H#1": 0.82, "Si#3": 0.04, "Si#2": 0.04, "Si#4": 0.03}, "moves_for_a_longest_of_1": {"H#1": "0.51 -0.86 0.02"}, "changes_of_bonds_with_those_moves": {"H#1–Si#3": 1.04, "H#1–Si#4": -1.03}, "direction_of_H#1's_move": "89° from the c axis", "isotopes_in_r²SCAN": [{"change": "D in place of H at H#1", "no_value": "It then mixes with other modes, or no longer counts as local."}], "by_method_cm⁻¹": {"r²SCAN": 1045, "HSE06": 1054, "PBEsol": 1101, "RPBE": 1089}, "methods'_range_as_%_of_their_mean": 5.3}, {"r²SCAN_wavenumber_cm⁻¹": 688, "degeneracy": 1, "lies": "in the gap between the host's phonon bands, from 627 to 740 cm⁻¹", "motion": "It's mostly a motion of other atoms, with under a tenth of its kinetic energy on H#1.", "shares_of_its_kinetic_energy": {"Si#2": 0.37, "Si#6": 0.15, "Si#5": 0.14, "H#1": 0.06}, "moves_for_a_longest_of_1": {"H#1": "-0.52 -0.30 0.80", "Si#2": "0.22 0.13 -0.39", "Si#5": "-0.05 -0.03 0.28", "Si#6": "-0.22 -0.12 0.16"}, "isotopes_in_r²SCAN": [{"change": "D in place of H at H#1", "wavenumber_cm⁻¹": 683, "shift_cm⁻¹": -5.0, "ratio_of_H's_to_D's": 1.007}, {"change": "³⁰Si in place of ²⁸Si at Si#2", "wavenumber_cm⁻¹": 679, "shift_cm⁻¹": -8.4}], "by_method_cm⁻¹": {"r²SCAN": 688, "HSE06": 688, "PBEsol": 663, "RPBE": 672}, "methods'_range_as_%_of_their_mean": 3.7}], "light_atoms_in_r²SCAN": [{"atom": "H#1", "neighbours_Å": {"Si#2": 1.479, "Si#3": 1.774, "Si#4": 1.814}, "principal_axes": [{"axis": "-0.70 -0.43 -0.57", "force_constant_eV/Å²": 17.1, "own_wavenumber_cm⁻¹": 2149, "quartiles_cm⁻¹": [2180, 2180, 2180]}, {"axis": "0.51 -0.86 0.02", "force_constant_eV/Å²": 3.48, "own_wavenumber_cm⁻¹": 968, "quartiles_cm⁻¹": [1040, 1040, 1040]}, {"axis": "0.50 0.28 -0.82", "force_constant_eV/Å²": 1.6, "own_wavenumber_cm⁻¹": 658, "quartiles_cm⁻¹": [600, 630, 690]}], "harmonic_zero_point_energy_saved_by_D_meV": 67}], "bonds_by_method_Å": {"H#1–Si#2": {"r²SCAN": 1.479, "HSE06": 1.48, "PBEsol": 1.507, "RPBE": 1.497}}, "host_crystal": {"primitive_cell_Å": ["3.0779 0.0000 0.0000", "-1.5390 2.6655 0.0000", "0.0000 0.0000 10.0772"], "supercell_matrices": {"96 sites": [[4, 2, 0], [-2, 2, 0], [1, 2, 1]]}}, "run_times": ["r²SCAN relaxation, force constants and local modes, in VASP, in the small cell (97 atoms): 1,983 s on 16 vCPUs (AMD EPYC).", "HSE06 relaxation and displacements, in VASP, in the small cell (97 atoms): 994 s on 32 vCPUs (Intel Xeon).", "PBEsol relaxation and displacements, in VASP, in the small cell (97 atoms): 201 s on 16 vCPUs (AMD EPYC).", "RPBE relaxation and displacements, in VASP, in the small cell (97 atoms): 261 s on 16 vCPUs (AMD EPYC).", "r²SCAN single point at another spin, in VASP, in the small cell (97 atoms): 165 s on 16 vCPUs (AMD EPYC)."]}